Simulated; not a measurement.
{"series": "Core-level shifts of the host's atoms around a guest on a site of Ti next to Mg on a site of Ti in rutile TiO₂", "what_changes": "the guest and the charge, and with them at times the shape or the kind of site", "about": "These values are gathered from the members' own records, and the series may have further members that aren't given here. A pair of members is compared in the methods that have both. The methods disagree on it if two put it in opposite orders, each by more than any stated margin, and it's otherwise too close to tell if one is within that margin. Signs are counted likewise. A percentage is null where the mean size is within the margin. Agreement between methods doesn't show that they're right.", "quantities": [{"quantity": "the O 1s shift of any O that is bonded to H, or else of the defect's own O, or else of the one whose bonds it changes most, or if our count of bonds finds none, of the one within 5.5 Å that has the largest initial-state shift, against its own site in the perfect crystal (or, if it's on none, the mean of the sites), in eV", "methods_and_checks": ["Each is a ΔSCF shift in VASP, with a whole core hole, on r²SCAN's structure in a cell of 144 sites, and is positive for a higher binding energy. A small v is a vacancy. This method missed its lab check: r²SCAN's shifts of hosts' atoms were a mean 56% off those measured for the same bonds at surfaces, at interfaces and in films, mostly too large at charged defects and too small at neutral ones, and its shifts of guests were 89% off. That of Si–H in silicon had the wrong sign, and no metal's line was checked."], "members": [{"member": "Al_Ti–Mg_Ti(-3)", "note": "The O is on or near a site of its own, 1.9 Å from the nearest part of the defect, and has 1 Ti at 1.79 Å, 1 Al at 1.87 Å and 1 Mg at 2.03 Å.", "r²SCAN": -0.2, "HSE06": -0.29, "PBEsol": -0.15}, {"member": "Ga_Ti–Mg_Ti(-3)", "note": "The O is on or near a site of its own, 1.9 Å from the nearest part of the defect, and has 1 Ti at 1.79 Å, 1 Ga at 1.93 Å and 1 Mg at 2.02 Å.", "r²SCAN": -0.21, "HSE06": -0.31, "PBEsol": -0.15}], "agreement": {"margin": 0.1, "all methods": {"on_each_member's_sign": {"agree": 2, "disagree": 0}, "on_each_pair's_order": {"agree": 0, "disagree": 0, "too_close_to_tell": 1}}, "HSE06 against r²SCAN": {"on_each_member's_sign": {"agree": 2, "disagree": 0}, "on_each_pair's_order": {"agree": 0, "disagree": 0, "too_close_to_tell": 1}, "mean_difference": -0.095, "mean_absolute_difference_as_percent_of_the_mean_size": 46.3, "mean_absolute_difference_in_changes_between_members_as_percent_of_their_mean_size": null}, "PBEsol against r²SCAN": {"on_each_member's_sign": {"agree": 2, "disagree": 0}, "on_each_pair's_order": {"agree": 0, "disagree": 0, "too_close_to_tell": 1}, "mean_difference": 0.055, "mean_absolute_difference_as_percent_of_the_mean_size": 26.8, "mean_absolute_difference_in_changes_between_members_as_percent_of_their_mean_size": null}}}]}